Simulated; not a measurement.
{"material": "P6₃/mmc WSe₂(0001) on Pca2₁ Bi₂MoO₆(100)", "family": "junctions of semiconductors and insulators", "design": {"substrate": "Bi2MoO6", "film": "WSe2", "fit": 1}, "method": "One abrupt interface between two stoichiometric slabs in vacuum, at 0 K, with the film strained to the substrate. Indices are on the axes of each space group's standard setting. Each crystal was relaxed beforehand in r²SCAN+rVV10 in VASP. The learned potential PET-MAD ranked its faces and endings, and with D3 chose the arrangement, and but for magnetic metals and some other magnets set the film's thinning and inner displacements and each slab's far face, which DFT holds as they are. r²SCAN+rVV10 in our DFT code (PAW, 480 eV, dipole correction) relaxed up to 6 Å on each side of the interface, and the same atoms of each slab alone, for up to three pairs of endings. The values are those of the pair with the highest work of separation less the cost of its two cuts, which is the potential's less what the bare slabs gain in DFT. Band edges are those of the unstrained bulk crystals in HSE06, plus any spin–orbit shift from r²SCAN in VASP, lined up by the atoms' potentials in each slab's middle, and followed to the interface along any field there.", "check_against_measurements": {"summary": "The valence offsets were compared with published measurements on 103 pairs, whatever face was measured, and the conduction offsets on 40, many of them derived from measured gaps. They were 0.91 and 0.93 eV off (root mean square). Half of the valence offsets were within 0.38 eV, but 19 missed by over 1 eV, and the worst by 3.9 eV. Sorted afterwards, those with a face that is said to be made neutral by a partly filled plane, or with a warning of a field, did no better than predicting no change, and those with a gap of over 6 eV were about 1.2 eV off. The work and the dipole are unchecked. About a fifth of the library was added after this comparison: most of its magnets, ordered alloys and semimetals, every crystal of over 24 atoms, and those with Pr, Nd or a noble gas.", "properties": {"valence offset": {"bar": "missed, with a mean error in a change of 0.92 eV, against a bar of 0.35 and 1.76 for predicting no change", "least_change_taken_as_resolved": "0.95 eV"}, "conduction offset": {"bar": "missed, with a mean error in a change of 0.70 eV, against a bar of 0.35 and 1.42 for predicting no change", "least_change_taken_as_resolved": "0.95 eV"}}}, "warnings": ["Only those faces of Bi₂MoO₆ that have small cells were tried, so it may have one of lower energy.", "Nothing tests how far the two crystals would react in time, or whether this interface could be grown. Other faces, endings or oxygen contents can give very different values."], "caution": "Some of these results are doubtful; see the notes after them.", "substrate": {"formula": "Bi2MoO6", "space_group": "Pca2_1", "lattice_lengths_A": [5.474, 16.184, 5.473], "face": "(100)", "cells_in_the_ending": 1, "outer_planes_before_relaxing": "O₃, O at 0.6 Å, Bi₂O₂ at 1.4 Å, Bi₂Mo₂ at 1.7 Å (the cut goes through a plane of O₆, and leaves it partly filled, with O₃)", "on_the_relaxed_bare_face": "each element's outermost atom lies at a depth of 0.0 Å for O, 0.8 Å for Bi and 1.3 Å for Mo", "hse06_gap_eV": 3.05, "r2scan_rvv10_gap_without_spin_orbit_coupling_eV": 2.25, "spin_orbit_coupling_included": true, "bare_ionisation_energy_eV": 7.75, "bare_electron_affinity_eV": 4.71}, "film": {"formula": "WSe2", "space_group": "P6_3/mmc", "lattice_lengths_A": [3.299, 3.299, 13.083], "face": "(0001)", "cells_in_the_ending": 1, "outer_planes_before_relaxing": "Se, W at 1.7 Å", "on_the_relaxed_bare_face": "each element's outermost atom lies at a depth of 0.0 Å for Se and 1.7 Å for W", "note": "The lattice lengths are the unstrained crystal's, and the bare levels the strained film's.", "hse06_gap_eV": 1.42, "r2scan_rvv10_gap_without_spin_orbit_coupling_eV": 1.12, "spin_orbit_coupling_included": true, "bare_ionisation_energy_eV": 4.96, "bare_electron_affinity_eV": 3.54}, "fit": "10 cells of WSe₂(0001) on 1 of Bi₂MoO₆(100), with [1-100] along [001], in 88.6 Å² and 246 atoms; the film is strained by −1.9% and −4.2% in the plane and +1.9% along its normal", "values": {"valence_offset_eV": 2.57, "conduction_offset_eV": 0.94, "work_of_separation_J_per_m2": 0.39, "shortest_distance_across_A": 3.03, "interface_dipole_eV": -0.22, "alignment": "staggered (type II), with the lower conduction edge in Bi₂MoO₆ and the higher valence edge in WSe₂"}, "standard_errors": {"work_of_separation_J_per_m2": 0.05, "valence_offset_eV": 0.42, "conduction_offset_eV": 0.42, "interface_dipole_eV": 0.05}, "definitions": {"valence_offset_eV": "The film's valence edge less the substrate's.", "conduction_offset_eV": "The film's conduction edge less the substrate's.", "work_of_separation_J_per_m2": "The energy to part the interface into two relaxed slabs, with the film still strained.", "shortest_distance_across_A": "The shortest distance between an atom of the substrate and one of the film.", "interface_dipole_eV": "How far joining raises the film's levels against the substrate's, from where a common vacuum level puts them.", "standard_errors": "Rough allowances for tied endings, a field in a slab, charge in r²SCAN's bands or a semimetal's gap on the k-mesh. They aren't statistical, and leave out the method's own error."}, "search": ["the learned potential PET-MAD, with D3's dispersion, relaxed 48 placings of 3 pairs of endings, and has a work of separation of 0.30 J/m² for this one", "Bi₂MoO₆ ends, before relaxing and in one cell of its face, in O₃, O at 0.6 Å, Bi₂O₂ at 1.4 Å, Bi₂Mo₂ at 1.7 Å (the cut goes through a plane of O₆, and leaves it partly filled, with O₃)", "WSe₂ ends, before relaxing and in one cell of its face, in Se, W at 1.7 Å"], "other_endings": ["in the same DFT with Bi₂MoO₆ ending in O, BiO at 0.8 Å, BiMoO at 1.2 Å, O₅ at 2.4 Å (the cut goes through a plane of O₄, and leaves it partly filled, with O), which ranks 0.01 J/m² behind: valence offset +1.74 eV, conduction offset +0.11 eV, dipole −0.13 eV and work of separation 0.28 J/m², with a bare ionisation energy of 6.83 eV for Bi₂MoO₆ and Se–O nearest across (its joined cell's furthest atom, of O, moved 0.61 Å; less sure, for a rearranged bare slab)", "in the same DFT with Bi₂MoO₆ ending in another arrangement of the same planes, which ranks 0.05 J/m² behind: valence offset +2.32 eV, conduction offset +0.69 eV, dipole −0.30 eV and work of separation 0.34 J/m², with a bare ionisation energy of 7.58 eV for Bi₂MoO₆ and Se–O nearest across (its joined cell's furthest atom, of Se, moved 1.77 Å; less sure, for a rearranged joined cell and a rearranged bare slab)", "another pair of endings ties with the first, in this ranking or in the potential's alone, so its values could have come first"], "bonding": "shortest distance across 3.03 Å (Se–O, the film's atom first); contacts within 1.17 times their covalent radii and 0.7 Å of both atoms' shortest: none", "structure": {"cell_A": [[5.473, 0.0, 0.0], [0.0, 16.184, 0.0], [0.0, 0.0, 60.48]], "symbols": "O O O O O O Bi Bi Mo Mo Bi Bi O O O O O O O O O O O O Bi Bi Mo Mo Bi Bi O O O O O O O O O O O O Bi Bi Mo Mo Bi Bi O O O O O O O O O O O O Bi Bi Mo Mo Bi Bi O O O O O O O O O O O O Bi Bi Mo Mo Bi Bi O O O O O O O O O O O O Bi Bi Mo Mo Bi Bi O O O O O O O O O O O O Bi Bi Mo Mo Bi Bi O O O O O O Se W Se Se W Se Se W Se Se W Se Se W Se Se W Se Se W Se Se W Se Se W Se Se W Se Se W Se Se W Se Se W Se Se W Se Se W Se Se W Se Se W Se Se W Se Se W Se Se W Se Se W Se Se W Se Se W Se Se W Se Se W Se Se W Se Se W Se Se W Se Se W Se Se W Se Se W Se Se W Se Se W Se Se W Se Se W Se Se W Se Se W Se Se W Se Se W Se Se W Se", "substrate_atoms": 126, "positions_from_the_learned_potential_A": [[1.62, 3.78, 7.59], [3.43, 8.18, 7.7], [3.71, 16.05, 7.79], [3.98, 12.14, 7.97], [0.82, 13.6, 8.27], [3.8, 5.36, 8.3], [2.83, 14.69, 9.12], [5.03, 7.14, 8.43], [2.66, 4.1, 8.9], [5.42, 12.18, 8.92], [2.8, 9.57, 9.21], [5.06, 1.06, 8.84], [0.51, 10.44, 8.86], [3.34, 2.44, 9.3], [1.56, 4.74, 10.14], [1.95, 12.26, 10.23], [1.49, 16.1, 10.12], [4.36, 8.05, 10.25], [1.63, 8.14, 10.34], [4.22, 16.12, 10.44], [4.72, 12.56, 10.55], [4.21, 4.49, 10.79], [0.53, 2.42, 11.16], [3.42, 10.36, 11.44], [2.56, 1.27, 11.52], [0.11, 9.26, 11.66], [2.84, 12.1, 11.73], [0.1, 4.11, 11.79], [2.72, 6.79, 11.79], [5.44, 14.88, 11.9], [0.62, 5.87, 12.2], [3.19, 13.9, 12.11], [1.51, 11.81, 12.86], [2.04, 3.73, 12.87], [1.53, 0.03, 13.02], [4.36, 8.11, 13.04], [1.61, 8.12, 13.14], [4.28, 0.02, 13.16], [4.77, 3.78, 13.34], [4.2, 11.85, 13.44], [0.51, 13.89, 14.1], [3.34, 5.83, 14.17], [2.75, 14.92, 14.36], [0.08, 6.83, 14.38], [2.84, 4.06, 14.43], [0.1, 12.13, 14.52], [2.81, 9.36, 14.57], [0.02, 1.27, 14.59], [0.6, 10.36, 14.78], [3.25, 2.29, 14.85], [1.47, 4.33, 15.51], [2.03, 12.4, 15.6], [1.55, 16.16, 15.79], [4.35, 8.06, 15.8], [1.61, 8.06, 15.88], [4.28, 16.16, 15.89], [4.77, 12.4, 16.08], [4.2, 4.33, 16.18], [0.51, 2.29, 16.84], [3.34, 10.36, 16.91], [2.75, 1.27, 17.1], [0.08, 9.36, 17.12], [2.84, 12.13, 17.16], [0.1, 4.06, 17.26], [2.81, 6.83, 17.31], [0.02, 14.92, 17.32], [0.6, 5.83, 17.51], [3.25, 13.89, 17.58], [1.47, 11.85, 18.24], [2.03, 3.78, 18.34], [1.55, 0.02, 18.53], [4.35, 8.12, 18.54], [1.61, 8.12, 18.62], [4.28, 0.02, 18.63], [4.77, 3.78, 18.82], [4.2, 11.85, 18.92], [0.51, 13.89, 19.58], [3.34, 5.83, 19.65], [2.75, 14.92, 19.83], [0.08, 6.83, 19.85], [2.84, 4.06, 19.9], [0.1, 12.13, 20.0], [2.81, 9.36, 20.04], [0.02, 1.27, 20.06], [0.6, 10.36, 20.25], [3.25, 2.29, 20.32], [1.47, 4.33, 20.98], [2.03, 12.4, 21.08], [1.53, 16.18, 21.23], [4.34, 8.02, 21.31], [1.62, 8.07, 21.39], [4.26, 16.16, 21.43], [4.77, 12.46, 21.56], [4.24, 4.36, 21.59], [0.48, 2.28, 22.36], [3.35, 10.31, 22.22], [2.69, 1.32, 22.48], [0.0, 9.36, 22.63], [2.85, 12.05, 22.62], [0.11, 4.09, 22.7], [2.85, 6.9, 22.74], [5.29, 14.88, 22.89], [0.68, 5.84, 22.97], [3.27, 13.76, 23.29], [1.49, 11.69, 23.64], [2.02, 3.67, 23.91], [1.5, 0.04, 23.95], [4.36, 8.03, 24.1], [1.63, 8.13, 24.14], [4.23, 0.04, 24.35], [4.72, 3.95, 24.22], [4.33, 11.41, 24.26], [0.59, 13.74, 25.12], [3.29, 5.72, 25.68], [2.39, 15.09, 25.52], [0.09, 6.62, 25.2], [2.71, 4.0, 25.54], [5.42, 12.07, 25.49], [2.36, 9.06, 25.93], [0.12, 1.47, 25.26], [1.1, 10.83, 26.13], [3.6, 2.58, 26.19], [1.28, 4.02, 26.51], [1.05, 0.14, 26.61], [0.77, 8.02, 26.69], [4.35, 12.36, 26.79], [1.11, 10.61, 52.89], [2.01, 8.99, 51.18], [1.11, 10.6, 49.48], [2.0, 9.0, 46.14], [1.1, 10.62, 44.44], [2.0, 9.0, 42.74], [1.1, 10.62, 39.48], [2.0, 9.0, 37.77], [1.1, 10.62, 36.07], [2.06, 9.0, 32.73], [1.16, 10.63, 31.04], [2.07, 9.01, 29.35], [1.11, 13.84, 52.89], [2.01, 12.22, 51.18], [1.11, 13.84, 49.48], [2.0, 12.23, 46.14], [1.1, 13.85, 44.44], [2.0, 12.23, 42.74], [1.1, 13.85, 39.48], [2.0, 12.24, 37.77], [1.1, 13.85, 36.07], [2.07, 12.24, 32.74], [1.17, 13.86, 31.05], [2.07, 12.25, 29.34], [3.84, 12.22, 52.89], [4.75, 10.61, 51.18], [3.84, 12.22, 49.48], [4.74, 10.62, 46.14], [3.84, 12.23, 44.44], [4.74, 10.62, 42.74], [3.84, 12.24, 39.48], [4.74, 10.62, 37.77], [3.84, 12.23, 36.07], [4.8, 10.62, 32.74], [3.9, 12.25, 31.04], [4.81, 10.62, 29.34], [1.11, 0.9, 52.89], [2.01, 15.46, 51.18], [1.11, 0.89, 49.48], [2.0, 15.47, 46.14], [1.1, 0.91, 44.44], [2.0, 15.47, 42.74], [1.1, 0.91, 39.48], [2.0, 15.47, 37.77], [1.1, 0.91, 36.07], [2.07, 15.49, 32.74], [1.16, 0.91, 31.03], [2.09, 15.47, 29.35], [3.84, 15.46, 52.89], [4.75, 13.84, 51.18], [3.84, 15.46, 49.48], [4.74, 13.85, 46.14], [3.84, 15.47, 44.44], [4.74, 13.85, 42.74], [3.84, 15.47, 39.48], [4.74, 13.85, 37.77], [3.84, 15.47, 36.07], [4.81, 13.86, 32.74], [3.91, 15.48, 31.05], [4.81, 13.87, 29.35], [1.11, 4.13, 52.89], [2.01, 2.51, 51.18], [1.11, 4.13, 49.48], [2.0, 2.52, 46.14], [1.1, 4.14, 44.44], [2.0, 2.52, 42.74], [1.1, 4.14, 39.48], [2.0, 2.52, 37.77], [1.1, 4.14, 36.07], [2.06, 2.54, 32.72], [1.16, 4.15, 31.01], [2.06, 2.52, 29.32], [3.84, 2.51, 52.89], [4.75, 0.9, 51.18], [3.84, 2.51, 49.48], [4.74, 0.91, 46.14], [3.84, 2.52, 44.44], [4.74, 0.91, 42.74], [3.84, 2.53, 39.48], [4.74, 0.91, 37.77], [3.84, 2.52, 36.07], [4.8, 0.93, 32.73], [3.89, 2.53, 31.02], [4.8, 0.91, 29.33], [1.11, 7.37, 52.89], [2.01, 5.75, 51.18], [1.11, 7.37, 49.48], [2.0, 5.76, 46.14], [1.1, 7.38, 44.44], [2.0, 5.76, 42.74], [1.1, 7.38, 39.48], [2.0, 5.76, 37.77], [1.1, 7.38, 36.07], [2.06, 5.76, 32.72], [1.16, 7.38, 31.02], [2.06, 5.77, 29.31], [3.84, 5.75, 52.89], [4.75, 4.13, 51.18], [3.84, 5.75, 49.48], [4.74, 4.14, 46.14], [3.84, 5.76, 44.44], [4.74, 4.14, 42.74], [3.84, 5.76, 39.48], [4.74, 4.14, 37.77], [3.84, 5.76, 36.07], [4.8, 4.15, 32.71], [3.89, 5.77, 31.02], [4.8, 4.15, 29.32], [3.84, 8.99, 52.89], [4.75, 7.37, 51.18], [3.84, 8.99, 49.48], [4.74, 7.38, 46.14], [3.84, 9.0, 44.44], [4.74, 7.38, 42.74], [3.84, 9.0, 39.48], [4.74, 7.38, 37.77], [3.84, 9.0, 36.07], [4.8, 7.38, 32.73], [3.91, 9.0, 31.04], [4.79, 7.38, 29.33]], "relaxed_positions_A": [[1.62, 3.78, 7.59], [3.43, 8.18, 7.7], [3.71, 16.05, 7.79], [3.98, 12.14, 7.97], [0.82, 13.6, 8.27], [3.8, 5.36, 8.3], [2.83, 14.69, 9.12], [5.03, 7.14, 8.43], [2.66, 4.1, 8.9], [5.42, 12.18, 8.92], [2.8, 9.57, 9.21], [5.06, 1.06, 8.84], [0.51, 10.44, 8.86], [3.34, 2.44, 9.3], [1.56, 4.74, 10.14], [1.95, 12.26, 10.23], [1.49, 16.1, 10.12], [4.36, 8.05, 10.25], [1.63, 8.14, 10.34], [4.22, 16.12, 10.44], [4.72, 12.56, 10.55], [4.21, 4.49, 10.79], [0.53, 2.42, 11.16], [3.42, 10.36, 11.44], [2.56, 1.27, 11.52], [0.11, 9.26, 11.66], [2.84, 12.1, 11.73], [0.1, 4.11, 11.79], [2.72, 6.79, 11.79], [5.44, 14.88, 11.9], [0.62, 5.87, 12.2], [3.19, 13.9, 12.11], [1.51, 11.81, 12.86], [2.04, 3.73, 12.87], [1.53, 0.03, 13.02], [4.36, 8.11, 13.04], [1.61, 8.12, 13.14], [4.28, 0.02, 13.16], [4.77, 3.78, 13.34], [4.2, 11.85, 13.44], [0.51, 13.89, 14.1], [3.34, 5.83, 14.17], [2.75, 14.92, 14.36], [0.08, 6.83, 14.38], [2.84, 4.06, 14.43], [0.1, 12.13, 14.52], [2.81, 9.36, 14.57], [0.02, 1.27, 14.59], [0.6, 10.36, 14.78], [3.25, 2.29, 14.85], [1.47, 4.33, 15.51], [2.03, 12.4, 15.6], [1.55, 16.16, 15.79], [4.35, 8.06, 15.8], [1.61, 8.06, 15.88], [4.28, 16.16, 15.89], [4.77, 12.4, 16.08], [4.2, 4.33, 16.18], [0.51, 2.29, 16.84], [3.34, 10.36, 16.91], [2.75, 1.27, 17.1], [0.08, 9.36, 17.12], [2.84, 12.13, 17.16], [0.1, 4.06, 17.26], [2.81, 6.83, 17.31], [0.02, 14.92, 17.32], [0.6, 5.83, 17.51], [3.25, 13.89, 17.58], [1.47, 11.85, 18.24], [2.03, 3.78, 18.34], [1.55, 0.02, 18.53], [4.35, 8.12, 18.54], [1.61, 8.12, 18.62], [4.28, 0.02, 18.63], [4.77, 3.78, 18.82], [4.2, 11.85, 18.92], [0.51, 13.89, 19.58], [3.34, 5.83, 19.65], [2.75, 14.92, 19.83], [0.08, 6.83, 19.85], [2.84, 4.06, 19.9], [0.1, 12.13, 20.0], [2.81, 9.36, 20.04], [0.02, 1.27, 20.06], [0.6, 10.36, 20.25], [3.25, 2.29, 20.32], [1.47, 4.33, 20.98], [2.03, 12.4, 21.08], [1.52, 16.17, 21.25], [4.34, 8.02, 21.3], [1.62, 8.07, 21.37], [4.25, 16.16, 21.41], [4.77, 12.45, 21.54], [4.22, 4.36, 21.58], [0.46, 2.29, 22.36], [3.35, 10.31, 22.21], [2.7, 1.28, 22.53], [-0.03, 9.38, 22.64], [2.84, 12.07, 22.63], [0.1, 4.1, 22.68], [2.82, 6.91, 22.75], [5.3, 14.91, 22.89], [0.65, 5.86, 22.92], [3.28, 13.76, 23.26], [1.49, 11.69, 23.65], [2.02, 3.74, 23.86], [1.49, 0.05, 23.97], [4.33, 8.06, 24.1], [1.61, 8.12, 24.16], [4.22, 0.1, 24.25], [4.73, 3.97, 24.21], [4.34, 11.44, 24.21], [0.64, 13.74, 25.16], [3.27, 5.72, 25.68], [2.29, 15.16, 25.64], [0.06, 6.63, 25.19], [2.7, 4.0, 25.51], [5.41, 12.07, 25.48], [2.32, 9.04, 26.0], [0.05, 1.53, 25.25], [1.05, 10.81, 26.14], [3.53, 2.5, 26.07], [1.25, 4.0, 26.44], [0.86, 0.16, 26.61], [0.69, 8.01, 26.67], [4.29, 12.37, 26.72], [1.18, 10.62, 52.81], [2.08, 9.01, 51.1], [1.18, 10.62, 49.4], [2.08, 9.02, 46.06], [1.17, 10.63, 44.36], [2.07, 9.02, 42.66], [1.17, 10.64, 39.39], [2.08, 9.02, 37.69], [1.17, 10.63, 35.99], [2.06, 9.02, 32.7], [1.16, 10.66, 31.01], [2.07, 9.03, 29.32], [1.18, 13.86, 52.81], [2.08, 12.24, 51.1], [1.18, 13.86, 49.4], [2.08, 12.25, 46.06], [1.17, 13.87, 44.36], [2.07, 12.25, 42.66], [1.17, 13.87, 39.39], [2.08, 12.25, 37.69], [1.17, 13.87, 35.99], [2.07, 12.26, 32.71], [1.16, 13.88, 31.02], [2.07, 12.27, 29.3], [3.92, 12.24, 52.81], [4.82, 10.62, 51.1], [3.92, 12.24, 49.4], [4.81, 10.63, 46.06], [3.91, 12.25, 44.36], [4.81, 10.63, 42.66], [3.91, 12.25, 39.39], [4.81, 10.64, 37.69], [3.91, 12.25, 35.99], [4.8, 10.65, 32.71], [3.9, 12.27, 31.01], [4.8, 10.65, 29.3], [1.18, 0.91, 52.81], [2.08, 15.48, 51.1], [1.18, 0.91, 49.4], [2.08, 15.49, 46.06], [1.17, 0.92, 44.36], [2.07, 15.49, 42.66], [1.17, 0.93, 39.39], [2.08, 15.49, 37.69], [1.17, 0.92, 35.99], [2.06, 15.51, 32.71], [1.16, 0.94, 31.0], [2.08, 15.49, 29.32], [3.92, 15.48, 52.81], [4.82, 13.86, 51.1], [3.92, 15.48, 49.4], [4.81, 13.87, 46.06], [3.91, 15.49, 44.36], [4.81, 13.87, 42.66], [3.91, 15.49, 39.39], [4.81, 13.87, 37.69], [3.91, 15.49, 35.99], [4.8, 13.88, 32.72], [3.9, 15.51, 31.02], [4.81, 13.9, 29.32], [1.18, 4.15, 52.81], [2.08, 2.53, 51.1], [1.18, 4.15, 49.4], [2.08, 2.54, 46.06], [1.17, 4.16, 44.36], [2.07, 2.54, 42.66], [1.17, 4.16, 39.39], [2.08, 2.54, 37.69], [1.17, 4.16, 35.99], [2.06, 2.56, 32.7], [1.15, 4.17, 30.98], [2.06, 2.55, 29.28], [3.92, 2.53, 52.81], [4.82, 0.91, 51.1], [3.92, 2.53, 49.4], [4.81, 0.92, 46.06], [3.91, 2.54, 44.36], [4.81, 0.92, 42.66], [3.91, 2.54, 39.39], [4.81, 0.92, 37.69], [3.91, 2.54, 35.99], [4.8, 0.95, 32.71], [3.89, 2.55, 30.99], [4.79, 0.94, 29.3], [1.18, 7.39, 52.81], [2.08, 5.77, 51.1], [1.18, 7.39, 49.4], [2.08, 5.78, 46.06], [1.17, 7.4, 44.36], [2.07, 5.78, 42.66], [1.17, 7.4, 39.39], [2.08, 5.78, 37.69], [1.17, 7.4, 35.99], [2.05, 5.78, 32.7], [1.15, 7.4, 30.99], [2.06, 5.79, 29.28], [3.92, 5.77, 52.81], [4.82, 4.15, 51.1], [3.92, 5.77, 49.4], [4.81, 4.16, 46.06], [3.91, 5.78, 44.36], [4.81, 4.16, 42.66], [3.91, 5.78, 39.39], [4.81, 4.16, 37.69], [3.91, 5.78, 35.99], [4.8, 4.17, 32.69], [3.88, 5.79, 31.0], [4.79, 4.17, 29.28], [3.92, 9.01, 52.81], [4.82, 7.39, 51.1], [3.92, 9.01, 49.4], [4.81, 7.4, 46.06], [3.91, 9.02, 44.36], [4.81, 7.4, 42.66], [3.91, 9.02, 39.39], [4.81, 7.4, 37.69], [3.91, 9.02, 35.99], [4.8, 7.4, 32.71], [3.9, 9.03, 31.01], [4.78, 7.4, 29.3]], "largest_force_eV_per_A": 0.077}, "notes_on_the_results": {"warnings": ["Bi₂MoO₆'s bare levels, and so the dipole, are those of its partly filled plane, and may be far from a real surface's. So may the line-up, where the crystals hardly bond.", "Alone, the slab of WSe₂ has rearranged, moving an atom of Se by 1.8 Å. Its bare levels are that slab's, and the work is measured against it."]}, "run_times": ["structure search with the learned potential PET-MAD and D3 (246 atoms): 1,036 s on 16 vCPUs (Intel Xeon).", "r²SCAN+rVV10 potentials and edges of a bulk crystal in our DFT code, 2 runs (6 to 36 atoms): 6 to 11 s each on 16 vCPUs (AMD EPYC).", "HSE06 band edges of a bulk crystal in our DFT code (36 atoms): 47 s on 60 vCPUs (AMD EPYC).", "HSE06 band edges of a bulk crystal in our DFT code (6 atoms): 15 s on 16 vCPUs (AMD EPYC).", "r²SCAN+rVV10 relaxation of a slab in our DFT code, 3 runs (246 atoms): 1,473 to 2,326 s each on 60 vCPUs (Intel Xeon).", "r²SCAN+rVV10 single point of a slab in our DFT code, 3 runs (246 atoms): 375 to 611 s each on 60 vCPUs (Intel Xeon).", "r²SCAN+rVV10 relaxation of a slab in our DFT code, 4 runs (120 to 126 atoms): 121 to 230 s each on 16 vCPUs (AMD EPYC).", "r²SCAN+rVV10 single point of a slab in our DFT code, 4 runs (120 to 126 atoms): 64 to 287 s each on 16 vCPUs (AMD EPYC, Intel Xeon)."]}